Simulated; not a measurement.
{"formula": "Zr5Ge3B", "space_group": "P6_3/mcm", "property": "orbital make-up of the electronic states", "method": {"name": "r²SCAN, with Löwdin's projections of the states", "program": "our DFT code", "known_error": "In our tests on 61 crystals, our DFT code and VASP agreed within 0.05 eV on a centre and 1 point on a share nine times in ten, but another choice of orbitals often changes a share by 10 to 60% of itself, and typically moves a centre by 0.1 eV, or by 0.3 for an early metal's d and 0.7 for a metal's p."}, "notes": ["Our DFT code projects the states on free atoms' orbitals, made orthogonal by Löwdin's method, and our own script averages over energy, so counts and shares are approximate.", "A shell's centre is the mean energy of the middle 80% of its filled states, over all its element's atoms, and its marks are the means around their 10% and 90% points. Its count includes its share of the bonds, so a formally empty shell has one too.", "Energies are from the Fermi level, and states are counted down to −17 eV. A shell may have gaps between its marks, so its centre is a mean and needn't be a level. Weight in a distant band can pull a mark far out, and the centre too.", "Densities of states are of both spins, and are converged to about 5%, except beside narrow peaks and in dips. Those at the Fermi level are averaged over about 0.1 eV, so beside a steep edge they take in its tail.", "The rest of the states lies in shells that aren't named, such as most elements' outer s, or in no orbital, as between the atoms. Most metals' empty p shells aren't projected on, so their neighbours' counts and shares take in part of that weight."], "structure": {"cell": {"a": 8.132, "c": 5.669}, "sites": [["Zr", "4d", "1/3", "2/3", 0], ["Zr", "6g", 0.2406, 0, 0.25], ["Ge", "6g", 0.6038, 0, 0.25], ["B", "2b", 0, 0, 0]], "relaxed_in": "r²SCAN", "starting_structure": "a guess, made by putting other elements into another crystal's structure, and relaxing or resizing it with learned potentials"}, "values": {"filled_shells": {"Zr 4d": {"electrons_per_atom": 3.1, "centre_eV": -2.02, "lower_mark_eV": -6.0, "upper_mark_eV": -0.4}, "Ge 4s": {"electrons_per_atom": 1.3, "centre_eV": -8.75, "lower_mark_eV": -9.7, "upper_mark_eV": -6.3}, "Ge 4p": {"electrons_per_atom": 3.0, "centre_eV": -2.66, "lower_mark_eV": -4.5, "upper_mark_eV": -1.2}, "B 2p": {"electrons_per_atom": 2.4, "centre_eV": -2.24, "lower_mark_eV": -4.5, "upper_mark_eV": -0.8}}, "states_at_the_fermi_level_per_eV_per_atom": 0.54, "mean_states_per_eV_per_atom_in_ranges_from_the_fermi_level": {"−1.5 to 0 eV": 0.64, "−0.3 to 0 eV": 0.56, "0 to 0.3 eV": 0.57, "0 to 1.5 eV": 0.41}, "shares_at_the_fermi_level_percent": {"Zr 4d": 82, "Ge 4p": 8, "B 2p": 6, "the rest": 5}, "states_at_the_fermi_level_per_eV_per_atom_of_its_element": {"Zr 4d": 0.8, "Ge 4s": 0.004, "Ge 4p": 0.13, "B 2p": 0.27}}, "ground_state": {"method": "r²SCAN", "program": "our DFT code", "energy_above_hull_meV_per_atom": 20, "magnetic_order": "none"}, "notes_on_the_results": {"notes": ["Within 1.5 eV of the Fermi level the density of states, per eV and atom and averaged over about 0.1 eV, is highest (0.99) at −1.15 eV. Within 1.5 eV of the Fermi level it is lowest (0.25) at +0.85 eV."]}, "run_times": {"this_property": ["Our DFT code, r²SCAN single point with density of states (18 atoms, 150 k-points, 1,200-point k-mesh for the density of states): 28 s on 16 vCPUs (AMD EPYC)."]}}